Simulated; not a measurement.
{"subject": "Segregation of Ca to the Σ5 (310)[001] symmetric tilt boundary of Mo (bcc)", "series": ["Guests at the Σ5 (310)[001] symmetric tilt boundary of Mo (bcc), in which the guest changes", "Ca at the grain boundaries of Mo (bcc), in which the boundary changes", "Ca at the Σ5 (310)[001] symmetric tilt boundary of bcc metals, in which the host changes"], "method": "Plane-wave PAW r²SCAN, at a cutoff of 450 eV, with no spin–orbit coupling, zero-point energy or entropy. The periodic cell has 130 sites and one guest for every 0.78 nm² of the boundary, 9.3 Å from its images. Its size is fixed, and its second boundary, whose atoms are held, is 13.2 Å away. The learned potential PET-MAD proposed forms at the boundary from 19 starts. r²SCAN relaxed 4 of those forms, mostly the likeliest to be lowest. The perfect crystal, in a cell of 128 sites, was searched likewise. The starts had the guest both on sites and in holes, and an atom that it replaces goes to the perfect crystal. A guest beside a vacancy wasn't tried, and a large one may lie lower there. Relaxations ran to 0.015 eV/Å, looser than the program's default, on 5 k-points with a Gaussian smearing of 0.25 eV. Each energy is a single point on 26 k-points, at a smearing of 0.15 eV, with a search for lower electronic states, extrapolated to no smearing. In those the program solves a few k-points and interpolates to the rest, which isn't its default, and the search's trials take a coarser mesh. The other cells' meshes are about as dense. The other methods are such single points on r²SCAN's lowest structures, scaled to their own volume of Mo: PBEsol (300 eV, lengths × 0.9932) and RPBE (300 eV, lengths × 1.008). Neighbours are an element's atoms up to 1.25 times as far as its nearest. A segregation energy is a form's energy less that of the guest's lowest form in the perfect crystal, so a negative one means that the boundary binds it. Whether the guest would dissolve or precipitate isn't tested.", "known_errors": "In our tests on 14 cases in metals, twice the area moved the lowest segregation energy by 0.04 eV on average (6% of the mean size, and at most 0.20 eV), and the change in the work of separation by 0.05 eV on average (5% of the mean size, and at most 0.39 eV). Harder searches on other potentials found a form over 0.05 eV lower, in the bulk or at the boundary, in none of 40 random cases, and on the faces in 1 of 40.", "lab_check": "This sort missed its lab check, of segregation energies in metals. Differences between guests' enthalpies in one metal were off by 0.43 eV, or 139% of their measured size. The median of three of our higher-energy boundaries stood for a polycrystal. Ours is the lowest site's energy at 0 K, while a measurement is made hot, and averages over many sites.", "clean_boundary": {"method": "r²SCAN", "crystal": "bcc", "sigma": 5, "disorientation_deg": 36.87, "energy_J_m2": 1.835, "excess_volume_A": 0.24, "work_of_separation_J_m2": 4.91, "roomiest_hole_radius_A": 2.19, "roomiest_hole_radius_in_the_bulk_A": 1.76, "repeat_in_coincidence_cells": 1, "found_by": "A search of 1,734 trials on interatomic potentials, ranked by the learned PET-MAD, varied the grains' slide, the boundary's number of atoms and its repeat, at the crystal's composition. r²SCAN relaxed the lowest candidates, and this is the lowest of those that ended soundly, or the simplest that ties with it."}, "in_the_perfect_crystal": [{"form": "in place of Mo", "r²SCAN": {"site_without_the_guest": {"neighbours": "14 Mo at a mean 2.91 Å", "Voronoi_volume_A3": 15.6}, "guest_to_neighbours_A": {"Mo": [2.81, 2.81, 2.81, 2.81, 2.81, 2.81, 2.81, 2.81, 3.17, 3.17, 3.17, 3.17, 3.17, 3.17]}, "guest_Voronoi_volume_A3": 16.8, "largest_move_of_the_host_A": 0.08, "guest_Bader_charge_e": 1.05}}], "at_the_boundary": [{"form": "in place of Mo, on the plane (the roomiest site)", "such_places_per_nm2": 6.37, "r²SCAN": {"site_without_the_guest": {"neighbours": "12 Mo at a mean 2.95 Å", "Voronoi_volume_A3": 17.3}, "guest_to_neighbours_A": {"Mo": [2.74, 2.74, 2.87, 2.87, 3.03, 3.03, 3.15, 3.15, 3.19, 3.19, 3.23, 3.23, 3.36, 3.36]}, "guest_Voronoi_volume_A3": 19.2, "largest_move_of_the_host_A": 0.16, "guest_Bader_charge_e": 1.12, "segregation_energy_eV": -1.05}}, {"form": "in place of Mo, 1.2 Å from the plane", "such_places_per_nm2": 12.74, "r²SCAN": {"site_without_the_guest": {"neighbours": "11 Mo at a mean 2.87 Å", "Voronoi_volume_A3": 16.4}, "guest_to_neighbours_A": {"Mo": [2.57, 2.73, 2.84, 2.87, 2.89, 2.97, 3.11, 3.18]}, "guest_Voronoi_volume_A3": 18.6, "largest_move_of_the_host_A": 0.25, "guest_Bader_charge_e": 1.07, "segregation_energy_eV": -0.68}}, {"form": "in place of Mo, 2.1 Å from the plane", "such_places_per_nm2": 12.74, "r²SCAN": {"site_without_the_guest": {"neighbours": "13 Mo at a mean 2.90 Å", "Voronoi_volume_A3": 16.0}, "guest_to_neighbours_A": {"Mo": [2.69, 2.73, 2.84, 2.86, 2.9, 2.94, 2.96, 3.03, 3.15, 3.16, 3.2, 3.23, 3.35]}, "guest_Voronoi_volume_A3": 18.1, "largest_move_of_the_host_A": 0.2, "guest_Bader_charge_e": 1.08, "segregation_energy_eV": -0.36}}, {"form": "in place of Mo, 3.1 Å from the plane (the tightest site)", "such_places_per_nm2": 12.74, "r²SCAN": {"site_without_the_guest": {"neighbours": "13 Mo at a mean 2.88 Å", "Voronoi_volume_A3": 15.6}, "guest_to_neighbours_A": {"Mo": [2.71, 2.78, 2.79, 2.82, 2.83, 2.83, 2.84, 2.89, 3.16, 3.16, 3.17, 3.18, 3.21, 3.29]}, "guest_Voronoi_volume_A3": 16.9, "largest_move_of_the_host_A": 0.2, "guest_Bader_charge_e": 1.05, "segregation_energy_eV": 0.04}}], "lowest_form": {"segregation_energy_eV": {"r²SCAN": -1.05, "PBEsol": -0.94, "RPBE": -0.98}, "agreement": "The methods agree on the sign. In r²SCAN, PBEsol and RPBE the boundary binds the guest. They span 0.11 eV, or 10% of the largest."}, "cohesion": {"method": "The cell is parted at the weakest cut that was found for the clean boundary (others may be as weak) by 13 Å of vacuum, with a dipole correction, and relaxed. The change in the work of separation is the guest's energy on the faces less that in its lowest form at the boundary (Rice and Wang's measure), so a positive one strengthens it and a negative one embrittles it. This is ideal brittle parting, with no plasticity, and it matters only as far as the guest gathers there. r²SCAN relaxed 2 of the potential's forms on the faces.", "lab_check": "This sort passed its lab check, of the sign of a guest's effect on cohesion in metals. Most of those measurements are loose, and the size of the change is unchecked.", "with_the_guest_in_its_lowest_form_on_or_just_under_either_face": {"form": "in place of Mo, 0.9 Å beyond the outermost plane of a face", "r²SCAN": {"site_without_the_guest": {"neighbours": "7 Mo at a mean 2.79 Å"}, "guest_off_that_site_A": 0.95, "guest_to_neighbours_A": {"Mo": [3.19, 3.19, 3.24, 3.25, 3.34, 3.35, 3.35, 3.79]}, "largest_move_of_the_host_A": 0.12, "guest_Bader_charge_e": 1.29, "change_in_work_function_eV": -0.59, "segregation_energy_eV": -4.54}, "change_in_work_of_separation_eV_per_guest": {"r²SCAN": -3.5, "PBEsol": -3.46, "RPBE": -3.3}, "at_this_coverage": {"r²SCAN": {"J_m2": -0.71, "percent_of_the_clean_work": -14.6}}, "agreement": "The methods agree on the sign. In r²SCAN, PBEsol and RPBE it lowers the work of separation of the boundary. They span 0.20 eV, or 6% of the largest."}, "with_the_guest_left_where_that_cut_finds_it": "the same form"}, "structure": {"about": "The lowest form at the boundary, relaxed in r²SCAN, in Å, from the guest outwards. The boundary is normal to z.", "cell": [[7.877, 4.982, 0.0], [-7.877, 4.982, 0.0], [0.0, 0.0, 26.391]], "atoms": "Ca 0.00 0.00 0.00; Mo -1.28 0.84 2.26; Mo 1.29 0.84 -2.26; Mo -1.25 -2.25 1.26; Mo 1.25 -2.25 -1.26; Mo -1.93 0.83 -2.19; Mo 1.93 0.84 2.19; Mo 0.42 2.87 1.23; Mo -0.42 2.87 -1.23; Mo 2.01 -2.18 1.19; Mo -2.01 -2.18 -1.19; Mo -3.23 -0.15 -0.03; Mo 3.23 -0.15 0.03; Mo -0.34 -1.16 -3.14; Mo 0.34 -1.16 3.14; Mo 2.69 2.77 -1.19; Mo -2.69 2.77 1.19; Mo 2.83 -1.16 -3.13; Mo -2.83 -1.16 3.13; Mo -0.33 1.83 -4.16; Mo 0.33 1.83 4.16; Mo 0.32 -4.15 2.12; Mo -0.32 -4.15 -2.12; Mo 3.49 -1.16 3.13; Mo -3.49 -1.17 -3.13; Mo -4.42 0.83 2.11; Mo 4.42 0.82 -2.11; Mo -4.34 -2.16 1.20; Mo 4.34 -2.16 -1.20; Mo 1.24 3.85 -3.13; Mo -1.24 3.85 3.13; Mo 1.24 -0.18 -5.15; Mo -1.24 -0.17 5.15; Mo 2.82 1.82 -4.13; Mo -2.82 1.82 4.13; Mo -1.25 -3.16 4.15; Mo 1.25 -3.16 -4.15; Mo -1.90 -0.17 -5.13; Mo 1.90 -0.17 5.13; Mo 1.91 -3.15 4.14; Mo -1.91 -3.15 -4.14; Mo -5.06 0.81 -2.13; Mo 5.06 0.81 2.13; Mo -3.47 1.82 -4.12; Mo 3.47 1.82 4.12; Mo -6.30 -0.13 0.00; Mo 6.30 -0.13 0.00; Mo 0.33 -2.16 6.11; Mo -0.33 -2.16 -6.11; Mo 4.40 -0.17 -5.11; Mo -4.40 -0.16 5.11; Mo 5.97 -1.13 -3.14; Mo -5.98 -1.13 3.14; Mo 1.24 2.83 -6.11; Mo -1.25 2.83 6.11; Mo -1.91 2.82 -6.11; Mo 1.90 2.83 6.11; Mo 2.82 -2.16 -6.11; Mo -2.82 -2.16 6.11; Mo -0.33 0.83 -7.12; Mo 0.33 0.83 7.12; Mo -5.05 -0.17 -5.11; Mo 5.05 -0.17 5.11; Mo 3.48 -2.15 6.12; Mo -3.48 -2.15 -6.12; Mo 2.82 0.83 -7.12; Mo -2.82 0.83 7.12; Mo 3.48 0.83 7.12; Mo -3.48 0.83 -7.11; Mo 1.25 -1.17 -8.11; Mo -1.25 -1.17 8.11; Mo 1.25 -4.16 -7.12; Mo -1.25 -4.16 7.12; Mo -1.91 -1.17 -8.11; Mo 1.91 -1.17 8.11; Mo -0.33 3.82 -8.11; Mo 0.33 3.82 8.11; Mo 7.55 -0.16 -5.12; Mo -7.55 -0.16 5.12; Mo -4.40 -1.16 8.11; Mo 4.40 -1.16 -8.11; Mo 5.97 0.82 -7.11; Mo -5.97 0.83 7.12; Mo 1.25 1.83 -9.09; Mo -1.25 1.83 9.09; Mo -1.91 1.83 -9.09; Mo 1.91 1.83 9.09; Mo -0.33 -3.15 -9.09; Mo -5.06 -1.16 -8.11; Mo 0.33 -3.15 9.09; Mo 5.06 -1.16 8.11; Mo -2.82 -3.15 9.09; Mo 2.82 -3.15 -9.09; Mo -0.34 -0.18 -10.10; Mo 0.34 -0.18 10.10; Mo 4.40 1.83 -9.09; Mo -4.40 1.83 9.09; Mo 2.81 -0.18 -10.09; Mo -2.82 -0.18 10.09; Mo 3.49 -0.18 10.09; Mo -3.49 -0.18 -10.09; Mo 1.26 -2.15 -11.09; Mo -1.26 -2.15 11.09; Mo -1.89 -2.15 -11.09; Mo -0.32 2.83 -11.09; Mo 0.32 2.83 11.09; Mo 1.89 -2.15 11.09; Mo 5.96 -0.18 -10.09; Mo -5.96 -0.18 10.09; Mo 2.83 2.83 -11.09; Mo -2.83 2.83 11.09; Mo 6.64 -0.18 10.09; Mo -6.64 -0.18 -10.09; Mo 1.15 0.84 -12.00; Mo -1.15 0.84 12.00; Mo 4.41 -2.15 -11.09; Mo -4.41 -2.15 11.09; Mo -2.00 0.84 -12.00; Mo 2.00 0.84 12.00; Mo -0.42 -4.14 -12.00; Mo 0.42 -4.14 12.00; Mo 4.30 0.84 -12.00; Mo -4.30 0.84 12.00; Mo -5.15 0.84 -12.00; Mo 5.15 0.84 12.00; Mo 0.00 -1.20 13.20; Mo -3.15 -1.20 13.20; Mo 3.15 -1.20 13.20; Mo -1.58 3.78 13.20; Mo 1.58 3.78 13.20"}, "run_times": ["relaxations with the learned potential PET-MAD, which propose the guest's sites, 3 runs (128 to 130 atoms): 87 to 132 s each on 16 vCPUs (AMD EPYC, Intel Xeon).", "r²SCAN relaxation, 11 runs (128 to 130 atoms): 177 to 801 s each on 8 vCPUs (AMD EPYC, AMD EPYC 9755, Intel Xeon).", "r²SCAN single point, with a search for lower electronic states, in the DFT code, 8 runs (128 to 130 atoms): 340 to 1,407 s each on 16 vCPUs (AMD EPYC, AMD EPYC 9755, Intel Xeon).", "PBEsol stresses of the perfect crystal, for its lattice, in the DFT code (1 atoms): 5 s on 16 vCPUs (AMD EPYC).", "PBEsol single point, with a search for lower electronic states, in the DFT code, 5 runs (128 to 130 atoms): 144 to 371 s each on 16 vCPUs (AMD EPYC).", "RPBE stresses of the perfect crystal, for its lattice, in the DFT code (1 atoms): 4 s on 16 vCPUs (AMD EPYC).", "RPBE single point, with a search for lower electronic states, in the DFT code, 5 runs (128 to 130 atoms): 100 to 547 s each on 16 vCPUs (AMD EPYC, Intel Xeon).", "r²SCAN relaxation, 3 runs (130 to 131 atoms): 321 to 731 s each on 16 vCPUs (AMD EPYC).", "r²SCAN single point, with a search for lower electronic states, in the DFT code (130 atoms): 69 s on one H200.", "PBEsol single point, with a search for lower electronic states, in the DFT code (130 atoms): 28 s on one H200.", "RPBE single point, with a search for lower electronic states, in the DFT code (130 atoms): 28 s on one H200."]}